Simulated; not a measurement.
{"material": "Pbca HfO₂(010) on F-43m BN(100)", "family": "junctions of semiconductors and insulators", "design": {"substrate": "BN F-43m", "film": "HfO2 Pbca", "fit": 1}, "method": "One abrupt interface between two stoichiometric slabs in vacuum, at 0 K, with the film strained to the substrate. Indices are on the axes of each space group's standard setting. Each crystal was relaxed beforehand in r²SCAN+rVV10 in VASP. The learned potential PET-MAD ranked its faces and endings, and with D3 chose the arrangement, and but for magnetic metals and some other magnets set the film's thinning and inner displacements and each slab's far face, which DFT holds as they are. r²SCAN+rVV10 in our DFT code (PAW, 480 eV, dipole correction) relaxed up to 6 Å on each side of the interface, and the same atoms of each slab alone, for up to three pairs of endings. The values are those of the pair with the highest work of separation less the cost of its two cuts, which is the potential's less what the bare slabs gain in DFT. Band edges are those of the unstrained bulk crystals in HSE06, plus any spin–orbit shift from r²SCAN in VASP, lined up by the atoms' potentials in each slab's middle, and followed to the interface along any field there.", "check_against_measurements": {"summary": "The valence offsets were compared with published measurements on 103 pairs, whatever face was measured, and the conduction offsets on 40, many of them derived from measured gaps. They were 0.91 and 0.93 eV off (root mean square). Half of the valence offsets were within 0.38 eV, but 19 missed by over 1 eV, and the worst by 3.9 eV. Sorted afterwards, those with a face that is said to be made neutral by a partly filled plane, or with a warning of a field, did no better than predicting no change, and those with a gap of over 6 eV were about 1.2 eV off. The work and the dipole are unchecked. About a fifth of the library was added after this comparison: most of its magnets, ordered alloys and semimetals, every crystal of over 24 atoms, and those with Pr, Nd or a noble gas.", "properties": {"valence offset": {"bar": "missed, with a mean error in a change of 0.92 eV, against a bar of 0.35 and 1.76 for predicting no change", "least_change_taken_as_resolved": "0.95 eV"}, "conduction offset": {"bar": "missed, with a mean error in a change of 0.70 eV, against a bar of 0.35 and 1.42 for predicting no change", "least_change_taken_as_resolved": "0.95 eV"}}}, "known_limit": "Our DFT code often warns that a k-mesh, which is shifted off Γ, lacks the crystal's symmetry. For 107 bulk crystals with that warning, the HSE06 gaps were within 0.1 eV of VASP's. Its effect on the slabs is untested.", "warnings": ["Nothing tests how far the two crystals would react in time, or whether this interface could be grown. Other faces, endings or oxygen contents can give very different values."], "caution": "Some of these results are doubtful; see the notes after them.", "substrate": {"formula": "BN", "space_group": "F-43m", "lattice_lengths_A": [3.611, 3.611, 3.611], "face": "(100)", "cells_in_the_ending": 2, "outer_planes_before_relaxing": "N, B₂ at 0.9 Å, N₂ at 1.8 Å, B₂ at 2.7 Å", "on_the_relaxed_bare_face": "each element's outermost atom lies at a depth of 0.0 Å for N and 0.9 Å for B", "hse06_gap_eV": 5.79, "r2scan_rvv10_gap_without_spin_orbit_coupling_eV": 4.96, "spin_orbit_coupling_included": false, "bare_ionisation_energy_eV": 10.19, "bare_electron_affinity_eV": 4.4}, "film": {"formula": "HfO2", "space_group": "Pbca", "lattice_lengths_A": [5.037, 9.968, 5.214], "face": "(010)", "cells_in_the_ending": 1, "outer_planes_before_relaxing": "O₂, Hf₂ at 0.9 Å, O₂ at 1.8 Å, O₂ at 2.3 Å", "on_the_relaxed_bare_face": "each element's outermost atom lies at a depth of 0.0 Å for O and 1.0 Å for Hf", "note": "The lattice lengths are the unstrained crystal's, and the bare levels the strained film's.", "hse06_gap_eV": 6.01, "r2scan_rvv10_gap_without_spin_orbit_coupling_eV": 4.88, "spin_orbit_coupling_included": true, "bare_ionisation_energy_eV": 8.75, "bare_electron_affinity_eV": 2.74}, "fit": "1 cell of HfO₂(010) on 4 of BN(100), with [001] along [01-1], in 26.1 Å² and 112 atoms; the film is strained by +1.4% and −2.1% in the plane and +0.5% along its normal", "values": {"valence_offset_eV": -1.85, "conduction_offset_eV": -1.63, "work_of_separation_J_per_m2": 5.46, "shortest_distance_across_A": 1.52, "interface_dipole_eV": -3.29, "alignment": "staggered (type II), with the lower conduction edge in HfO₂ and the higher valence edge in BN"}, "standard_errors": {}, "definitions": {"valence_offset_eV": "The film's valence edge less the substrate's.", "conduction_offset_eV": "The film's conduction edge less the substrate's.", "work_of_separation_J_per_m2": "The energy to part the interface into two relaxed slabs, with the film still strained.", "shortest_distance_across_A": "The shortest distance between an atom of the substrate and one of the film.", "interface_dipole_eV": "How far joining raises the film's levels against the substrate's, from where a common vacuum level puts them."}, "search": ["the learned potential PET-MAD, with D3's dispersion, relaxed 32 placings of 2 pairs of endings, and has a work of separation of 5.09 J/m² for this one", "BN(100) is made neutral by a partly filled outer plane, and ends, before relaxing and in 2 cells of its face, in N, B₂ at 0.9 Å, N₂ at 1.8 Å, B₂ at 2.7 Å", "HfO₂ ends, before relaxing and in one cell of its face, in O₂, Hf₂ at 0.9 Å, O₂ at 1.8 Å, O₂ at 2.3 Å"], "other_endings": ["in the same DFT with BN ending in B, N₂ at 0.9 Å, B₂ at 1.8 Å, N₂ at 2.7 Å, which ranks 2.01 J/m² behind: valence offset −1.97 eV, conduction offset −1.76 eV, dipole +0.46 eV and work of separation 3.42 J/m², with a bare ionisation energy of 6.31 eV for BN and O–B nearest across (its joined cell's furthest atom, of O, moved 0.54 Å)"], "bonding": "shortest distance across 1.52 Å (O–B, the film's atom first); contacts within 1.17 times their covalent radii and 0.7 Å of both atoms' shortest: O–B 15.3 per nm² at 1.52–1.58 Å, Hf–N 15.3 per nm² at 2.19–2.35 Å", "structure": {"cell_A": [[0.0, 5.106, 0.0], [-5.106, 0.0, 0.0], [0.0, 0.0, 48.0]], "symbols": "N B B N N B B N N B B N N B B N N B B N N B B N N B B N N B B N N B B N N B B N N B B N N B B N N B B N N B B N N B B N N B B N O O Hf Hf O O O O Hf Hf O O O O Hf Hf O O O O Hf Hf O O O O Hf Hf O O O O Hf Hf O O O O Hf Hf O O O O Hf Hf O O", "substrate_atoms": 64, "positions_from_the_learned_potential_A": [[-0.0, 3.83, 6.87], [-1.0, 3.83, 7.82], [-1.56, 1.28, 7.82], [-1.28, 2.55, 8.65], [-3.83, 2.55, 8.65], [-0.0, 0.02, 9.57], [-5.11, 2.53, 9.57], [-0.0, 3.83, 10.45], [-0.0, 1.28, 10.46], [-1.28, 3.83, 11.36], [-1.28, 1.28, 11.36], [-1.28, 2.55, 12.26], [-3.83, 2.55, 12.26], [-5.11, 0.0, 13.17], [-5.11, 2.55, 13.17], [-5.11, 3.83, 14.07], [-5.11, 1.28, 14.07], [-3.83, 1.28, 14.97], [-1.28, 1.28, 14.97], [-1.28, 2.55, 15.87], [-3.83, 2.55, 15.87], [-5.11, 0.0, 16.78], [-0.0, 2.55, 16.78], [-5.11, 3.83, 17.67], [-0.0, 1.27, 17.67], [-3.83, 1.27, 18.57], [-1.28, 1.28, 18.57], [-1.28, 2.55, 19.47], [-3.83, 2.55, 19.46], [-0.04, 0.04, 20.39], [-5.07, 2.54, 20.38], [-0.0, 1.3, 21.33], [-2.56, 1.28, 6.87], [-3.55, 1.28, 7.82], [-4.12, 3.83, 7.82], [-3.83, 5.11, 8.65], [-1.28, 0.0, 8.65], [-2.55, 2.57, 9.57], [-2.55, 5.09, 9.57], [-2.55, 1.28, 10.45], [-2.55, 3.83, 10.46], [-3.83, 1.28, 11.36], [-3.83, 3.83, 11.36], [-3.83, 0.0, 12.26], [-1.28, 0.0, 12.26], [-2.55, 2.55, 13.17], [-2.55, 0.0, 13.17], [-2.55, 1.28, 14.07], [-2.55, 3.83, 14.07], [-1.28, 3.83, 14.97], [-3.83, 3.83, 14.97], [-3.83, 0.0, 15.87], [-1.28, 0.0, 15.87], [-2.55, 2.55, 16.78], [-2.55, 0.0, 16.78], [-2.55, 1.28, 17.67], [-2.55, 3.83, 17.67], [-1.27, 3.82, 18.57], [-3.83, 3.84, 18.57], [-3.83, 0.0, 19.48], [-1.27, 0.0, 19.46], [-2.59, 2.59, 20.38], [-2.51, 5.05, 20.38], [-2.55, 3.8, 21.3], [-2.99, 4.28, 41.13], [-0.44, 3.36, 41.13], [-3.93, 2.87, 40.11], [-1.37, 4.77, 40.11], [-0.04, 1.17, 39.29], [-2.59, 1.36, 39.29], [-5.08, 3.83, 38.68], [-2.52, 3.81, 38.68], [-1.27, 2.32, 37.83], [-3.83, 0.21, 37.83], [-1.94, 0.63, 36.88], [-4.5, 1.9, 36.88], [-4.47, 4.47, 36.08], [-1.92, 3.17, 36.08], [-3.81, 2.72, 35.13], [-1.25, 4.92, 35.13], [-2.57, 1.21, 34.2], [-0.01, 1.32, 34.2], [-2.55, 3.88, 33.74], [-5.1, 3.76, 33.74], [-1.31, 2.37, 32.82], [-3.86, 0.16, 32.82], [-0.66, 0.62, 31.88], [-3.21, 1.91, 31.88], [-3.21, 4.47, 31.06], [-0.66, 3.17, 31.06], [-3.86, 2.72, 30.12], [-1.31, 4.92, 30.12], [-5.1, 1.21, 29.2], [-2.55, 1.32, 29.2], [-0.02, 3.88, 28.73], [-2.57, 3.76, 28.73], [-1.25, 2.37, 27.81], [-3.81, 0.16, 27.81], [-2.01, 0.68, 26.76], [-4.54, 1.84, 26.79], [-4.5, 4.4, 26.08], [-1.91, 3.19, 26.08], [-3.74, 2.7, 25.11], [-1.16, 4.98, 25.14], [-2.52, 1.42, 23.85], [-5.04, 1.22, 24.08], [-2.48, 4.02, 23.88], [-5.02, 3.74, 23.7], [-1.26, 2.58, 22.65], [-3.8, 0.11, 22.71], [-5.1, 3.85, 21.17], [-2.55, 1.25, 21.2]], "relaxed_positions_A": [[-0.0, 3.83, 6.87], [-1.0, 3.83, 7.82], [-1.56, 1.28, 7.82], [-1.28, 2.55, 8.65], [-3.83, 2.55, 8.65], [-0.0, 0.02, 9.57], [-5.11, 2.53, 9.57], [-0.0, 3.83, 10.45], [-0.0, 1.28, 10.46], [-1.28, 3.83, 11.36], [-1.28, 1.28, 11.36], [-1.28, 2.55, 12.26], [-3.83, 2.55, 12.26], [-5.11, 0.0, 13.17], [-5.11, 2.55, 13.17], [-5.11, 3.83, 14.07], [-5.11, 1.28, 14.07], [-3.83, 1.28, 14.97], [-1.28, 1.28, 14.97], [-1.28, 2.55, 15.87], [-3.83, 2.55, 15.87], [-5.11, 0.0, 16.78], [0.0, 2.55, 16.78], [-5.11, 3.83, 17.68], [-0.0, 1.28, 17.68], [-3.83, 1.27, 18.58], [-1.28, 1.28, 18.58], [-1.28, 2.55, 19.49], [-3.83, 2.55, 19.47], [-0.04, 0.03, 20.39], [-5.07, 2.54, 20.38], [-0.0, 1.3, 21.35], [-2.56, 1.28, 6.87], [-3.55, 1.28, 7.82], [-4.12, 3.83, 7.82], [-3.83, 5.11, 8.65], [-1.28, 0.0, 8.65], [-2.55, 2.57, 9.57], [-2.55, 5.09, 9.57], [-2.55, 1.28, 10.45], [-2.55, 3.83, 10.46], [-3.83, 1.28, 11.36], [-3.83, 3.83, 11.36], [-3.83, 0.0, 12.26], [-1.28, 0.0, 12.26], [-2.55, 2.55, 13.17], [-2.55, 0.0, 13.17], [-2.55, 1.28, 14.07], [-2.55, 3.83, 14.07], [-1.28, 3.83, 14.97], [-3.83, 3.83, 14.97], [-3.83, 0.0, 15.87], [-1.28, 0.0, 15.87], [-2.55, 2.55, 16.78], [-2.55, 0.0, 16.78], [-2.55, 1.28, 17.68], [-2.55, 3.83, 17.68], [-1.27, 3.82, 18.58], [-3.83, 3.84, 18.58], [-3.83, 0.0, 19.49], [-1.28, 0.0, 19.47], [-2.6, 2.58, 20.38], [-2.51, 5.06, 20.39], [-2.55, 3.81, 21.31], [-2.98, 4.29, 41.12], [-0.42, 3.37, 41.12], [-3.91, 2.88, 40.1], [-1.36, 4.78, 40.1], [-0.03, 1.18, 39.28], [-2.58, 1.37, 39.28], [-5.06, 3.84, 38.67], [-2.51, 3.82, 38.67], [-1.26, 2.33, 37.83], [-3.81, 0.22, 37.83], [-1.93, 0.64, 36.88], [-4.48, 1.91, 36.87], [-4.46, 4.48, 36.07], [-1.9, 3.18, 36.07], [-3.79, 2.73, 35.12], [-1.24, 4.93, 35.12], [-2.56, 1.22, 34.2], [-0.0, 1.33, 34.2], [-2.53, 3.88, 33.73], [-5.09, 3.77, 33.73], [-1.3, 2.38, 32.81], [-3.85, 0.17, 32.81], [-0.64, 0.63, 31.87], [-3.2, 1.92, 31.87], [-3.2, 4.47, 31.05], [-0.64, 3.18, 31.05], [-3.85, 2.73, 30.11], [-1.3, 4.93, 30.11], [-5.09, 1.22, 29.19], [-2.53, 1.33, 29.19], [-0.0, 3.88, 28.73], [-2.56, 3.77, 28.73], [-1.24, 2.38, 27.8], [-3.79, 0.17, 27.8], [-1.96, 0.66, 26.8], [-4.48, 1.88, 26.83], [-4.46, 4.43, 26.08], [-1.87, 3.18, 26.07], [-3.73, 2.71, 25.1], [-1.16, 5.0, 25.12], [-2.48, 1.41, 23.88], [-5.0, 1.24, 24.12], [-2.5, 4.03, 23.89], [-5.04, 3.75, 23.73], [-1.28, 2.61, 22.63], [-3.8, 0.12, 22.7], [-5.1, 3.85, 21.19], [-2.56, 1.26, 21.23]], "largest_force_eV_per_A": 0.035}, "notes_on_the_results": {"warnings": ["Alone, the slab of BN has states deep in its gap, as a face that isn't fully reconstructed does. Its bare levels, the dipole and the work may therefore be far from a real surface's, and so may the line-up where the crystals hardly bond.", "The joined cell has rearranged, moving an atom of O in HfO₂ by 2.1 Å, and another search could end elsewhere."]}, "run_times": ["structure search with the learned potential PET-MAD and D3 (112 atoms): 573 s on 16 vCPUs (AMD EPYC).", "r²SCAN+rVV10 potentials and edges of a bulk crystal in our DFT code, 2 runs (2 to 24 atoms): 5 to 12 s each on 16 vCPUs (AMD EPYC, Intel Xeon).", "HSE06 band edges of a bulk crystal in our DFT code (2 atoms): 6 s on 16 vCPUs (AMD EPYC).", "HSE06 band edges of a bulk crystal in our DFT code (24 atoms): 25 s on 60 vCPUs (AMD EPYC).", "r²SCAN+rVV10 relaxation of a slab in our DFT code, 5 runs (48 to 112 atoms): 51 to 601 s each on 16 vCPUs (AMD EPYC, Intel Xeon).", "r²SCAN+rVV10 single point of a slab in our DFT code, 5 runs (48 to 112 atoms): 10 to 56 s each on 16 vCPUs (AMD EPYC)."]}